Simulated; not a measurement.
{"title": "Ordered monolayers of R–OH (R = butyl) on bare rutile GeO₂(110)", "method": "Plane-wave PAW DFT in VASP 6.6.1, at 0 K with no vibrations. rev-vdW-DF2 relaxed the structures, and r²SCAN+rVV10, optB88-vdW and BEEF-vdW are single points on those. The three vdW-DFs use VASP's recommended PAW datasets at 500 eV, and r²SCAN+rVV10 harder ones at 600 eV. The single points have real-space projectors, a dipole correction and on a metal a finer mesh of k-points than the relaxations. Smearing is Gaussian, of 0.15 eV on a metal and otherwise 0.03, and energies are extrapolated to none. At each density, rigid molecules with extended chains were packed from random starts, the learned potential PET-MAD-S with D3 relaxed and varied the best of those, and DFT relaxed the lowest few. The free molecule is the lowest of up to four conformers, with its chain extended. A second search on the potential began from the lowest arrangements of the heads and their protons that it had found with ethyl tails.", "known_errors": "This kind of calculation missed our marks against measured monolayers, each of which was compared at its measured density, or else at the one with the lowest energy per molecule. For 33 layers the change of work function was off by 0.5 to 0.6 eV (69 to 87%, by the functional), mostly too negative, which is about as poor as guessing one value. Only 8 of those were measured from a clean face, and there rev-vdW-DF2 was off by 0.4 eV (56%). The tilts of 22 were off by 23° (109%), mostly too large. The thicknesses of 13 were off by 18%, and the densities of 18 by 19%, both mostly too small. The energies are unchecked. A second, harder search of 55 random layers found a packing over 0.1 eV lower for 3 of them, by up to 0.3 eV (16%). It moved their changes of work function, which depend strongly on the packing, by about 0.14 eV (12%) on average, and by up to 1.6 eV. Finer k-points moved 16 layers' energies by at most 0.02 eV (0.3% on average). The layer is a perfect crystal with at most three molecules in its cell, on a flat face. So small a cell can space the heads unevenly, which overstates a layer's crowding. A real layer has disordered chains, domains and pinholes, and may rebuild the face, as thiolates do on Cu, Ag and Au by binding adatoms. The search started from the stated form of the head, with acidic protons free to move, so another form may be lower. No barrier to forming the layer, or to its falling apart, was calculated. The energies leave out the entropy that a gas loses on binding, and any solvent, so they don't by themselves say which density forms. ", "face": {"name": "bare rutile GeO₂(110)", "made": "The slab was cut from the bulk crystal, with 4 trilayers, of which the lowest 2 are held. Its back is bare and relaxed. It keeps the lattice constants of r²SCAN+rVV10, and was relaxed again in each layer's own cell.", "caveat": "Binding on this face changes with the number of layers. On the bare slab, split water is bound about 0.1 eV (7%) more weakly than with five or six."}, "molecule": {"formula": "C₄H₁₀O", "smiles": "OCCCC", "R": "butyl"}, "equation": "R–OH → RO* + H*", "notation": "* marks what is on the face, and a negative energy is downhill from the clean face and the gas. The H* is on one of the face's anions. A tilt is from the face's normal, and the thickness runs from the clean face's highest atom to each molecule's highest, both other than H, and is averaged over the cell's molecules. The change of work function is that of the vacuum level over the face, against that under the slab. It leaves out band bending.", "layers": [{"molecules_per_nm²": 4.2, "area_per_molecule_Å²": 23.8, "molecules_in_the_cell": 3, "k_points": "2×3", "energy_of_the_equation_per_molecule_eV": {"rev-vdW-DF2": -1.6, "r²SCAN+rVV10": -1.8, "optB88-vdW": -1.78, "BEEF-vdW": -1.09}, "energy_per_area_in_rev-vdW-DF2_eV_per_nm²": -6.7, "change_of_work_function_eV": {"rev-vdW-DF2": -2.22, "r²SCAN+rVV10": -2.27, "optB88-vdW": -2.23, "BEEF-vdW": -2.18}, "tilt_of_each_tail_degrees": [42, 5, 57], "thickness_Å": 4.6, "gauche_bonds_within_the_cell's_tails": 0, "each_molecule's_bonds_to_the_face_Å": ["O–Ge 1.89", "O–Ge 1.86", "O–Ge 2.05"], "packings_relaxed_with_the_potential": 477, "DFT's_other_packings_above_it_eV_per_molecule": [0.01, 0.04], "notes_on_the_results": {"doubts": ["Protons moved as it relaxed. In each cell the molecules have given 2 to the face, where by the equation they give 3. The values are of the relaxed structure."]}}, {"molecules_per_nm²": 3.74, "area_per_molecule_Å²": 26.8, "molecules_in_the_cell": 2, "k_points": "2×3", "energy_of_the_equation_per_molecule_eV": {"rev-vdW-DF2": -1.72, "r²SCAN+rVV10": -1.93, "optB88-vdW": -1.91, "BEEF-vdW": -1.27}, "energy_per_area_in_rev-vdW-DF2_eV_per_nm²": -6.4, "change_of_work_function_eV": {"rev-vdW-DF2": -2.28, "r²SCAN+rVV10": -2.33, "optB88-vdW": -2.29, "BEEF-vdW": -2.25}, "tilt_of_each_tail_degrees": [59, 44], "thickness_Å": 4.1, "gauche_bonds_within_the_cell's_tails": 0, "each_molecule's_bonds_to_the_face_Å": ["O–Ge 1.99", "O–Ge 1.94"], "packings_relaxed_with_the_potential": 438, "DFT's_other_packings_above_it_eV_per_molecule": [0.02, 0.04, 0.05], "notes_on_the_results": {"doubts": ["Protons moved as it relaxed. In each cell the molecules have given 1 to the face, where by the equation they give 2. The values are of the relaxed structure."]}}, {"molecules_per_nm²": 2.8, "area_per_molecule_Å²": 35.7, "molecules_in_the_cell": 1, "k_points": "3×3", "energy_of_the_equation_per_molecule_eV": {"rev-vdW-DF2": -1.8, "r²SCAN+rVV10": -2.02, "optB88-vdW": -1.99, "BEEF-vdW": -1.32}, "energy_per_area_in_rev-vdW-DF2_eV_per_nm²": -5.1, "change_of_work_function_eV": {"rev-vdW-DF2": -1.66, "r²SCAN+rVV10": -1.69, "optB88-vdW": -1.66, "BEEF-vdW": -1.6}, "tilt_of_each_tail_degrees": [67], "thickness_Å": 3.1, "gauche_bonds_within_the_cell's_tails": 0, "each_molecule's_bonds_to_the_face_Å": ["O–Ge 1.86"], "packings_relaxed_with_the_potential": 182, "DFT's_other_packings_above_it_eV_per_molecule": [0.06, 0.15]}], "between_the_densities": {"molecules_per_nm²_with_the_lowest_energy_per_molecule": {"rev-vdW-DF2": 2.8, "r²SCAN+rVV10": 2.8, "optB88-vdW": 2.8, "BEEF-vdW": 2.8}, "one_density_is_within_0.05_eV_of_the_lowest_in_every_method": true, "energy_of_each_added_molecule_eV": {"from 2.80 to 3.74 per nm²": {"rev-vdW-DF2": -1.5, "r²SCAN+rVV10": -1.7, "optB88-vdW": -1.6, "BEEF-vdW": -1.1}, "from 3.74 to 4.20 per nm²": {"rev-vdW-DF2": -0.6, "r²SCAN+rVV10": -0.7, "optB88-vdW": -0.7, "BEEF-vdW": 0.3}}, "note": "An added molecule's energy is a small difference between two layers, which magnifies their errors several times."}, "structure_of_one_layer": {"molecules_per_nm²": 4.2, "cell_Å": [[9.302, 6.722, 0.0], [-3.643, 5.041, 0.0], [0.0, 0.0, 36.0]], "atoms_Å": ["O 5.15 7.56 1.00 held", "Ge 6.97 5.04 2.46 held", "Ge 6.32 8.40 2.07 held", "O 7.46 6.82 2.16 held", "O 5.17 9.99 2.16 held", "O 5.15 7.56 3.44 held", "O 6.97 5.04 4.26 held", "Ge 5.15 7.56 5.28 held", "Ge 1.16 0.84 5.51 held", "O 5.60 9.39 5.39 held", "O 7.03 7.41 5.39 held", "O 6.97 5.04 6.68 held", "O 5.18 7.53 7.27", "Ge 6.99 5.01 8.63", "Ge 6.35 8.41 8.47", "O 7.44 6.84 8.62", "O 5.22 9.93 8.51", "O 5.12 7.60 9.67", "O 7.06 4.88 10.51", "Ge 5.19 7.51 11.45", "Ge 1.20 0.77 11.73", "O 5.65 9.27 11.89", "O 7.01 7.32 11.61", "O 6.99 5.02 13.02", "O 7.48 9.24 1.00 held", "Ge 9.30 6.72 2.46 held", "Ge -0.66 3.36 2.07 held", "O 0.48 1.78 2.16 held", "O -1.81 4.94 2.16 held", "O 7.48 9.24 3.44 held", "O 9.30 6.72 4.26 held", "Ge 7.48 9.24 5.28 held", "Ge 3.49 2.52 5.51 held", "O -1.38 4.35 5.39 held", "O 0.05 2.37 5.39 held", "O 9.30 6.72 6.68 held", "O 7.52 9.22 7.30", "Ge 9.31 6.69 8.64", "Ge -0.65 3.35 8.57", "O 0.47 1.79 8.64", "O -1.77 4.89 8.56", "O 7.45 9.25 9.79", "O 9.35 6.56 10.55", "Ge 7.54 9.15 11.78", "Ge 3.58 2.49 11.78", "O -1.34 4.28 11.90", "O 0.09 2.29 11.54", "O 9.27 6.75 13.02", "O 0.50 4.20 1.00 held", "Ge 2.32 1.68 2.46 held", "Ge 1.67 5.04 2.07 held", "O 2.81 3.46 2.16 held", "O 0.52 6.62 2.16 held", "O 0.50 4.20 3.44 held", "O 2.32 1.68 4.26 held", "Ge 0.50 4.20 5.28 held", "Ge 5.81 4.20 5.51 held", "O 0.95 6.03 5.39 held", "O 2.38 4.05 5.39 held", "O 2.32 1.68 6.68 held", "O 0.52 4.17 7.33", "Ge 2.35 1.65 8.64", "Ge 1.66 5.02 8.55", "O 2.80 3.48 8.63", "O 0.56 6.57 8.54", "O 0.48 4.23 9.81", "O 2.44 1.56 10.55", "Ge 0.56 4.12 11.77", "Ge 5.88 4.15 11.87", "O 1.03 5.96 11.90", "O 2.45 4.00 11.55", "O 2.29 1.71 13.02", "O 2.83 5.88 1.00 held", "Ge 4.65 3.36 2.46 held", "Ge 3.99 6.72 2.07 held", "O 5.13 5.14 2.16 held", "O 2.85 8.31 2.16 held", "O 2.83 5.88 3.44 held", "O 4.65 3.36 4.26 held", "Ge 2.83 5.88 5.28 held", "Ge 8.14 5.88 5.51 held", "O 3.28 7.71 5.39 held", "O 4.70 5.73 5.39 held", "O 4.65 3.36 6.68 held", "O 2.83 5.83 7.29", "Ge 4.67 3.34 8.65", "Ge 3.98 6.69 8.44", "O 5.11 5.17 8.61", "O 2.89 8.24 8.49", "O 2.83 5.92 9.77", "O 4.78 3.25 10.53", "Ge 2.89 5.81 11.68", "Ge 8.12 5.77 11.80", "O 3.38 7.61 11.93", "O 4.78 5.72 11.64", "O 4.63 3.39 13.01", "O 7.81 8.81 13.62", "C 6.70 8.65 14.51", "C 7.20 8.47 15.94", "C 8.17 7.30 16.13", "C 8.51 7.04 17.60", "H 6.11 7.75 14.21", "H 6.03 9.53 14.45", "H 7.67 9.41 16.28", "H 6.31 8.32 16.58", "H 7.74 6.38 15.67", "H 9.11 7.50 15.58", "H 8.98 7.92 18.06", "H 9.20 6.19 17.71", "H 7.60 6.81 18.18", "O 0.83 3.74 13.57", "C 0.26 4.52 14.62", "C 0.78 4.04 15.96", "C 0.23 4.88 17.11", "C 0.74 4.44 18.48", "H -0.85 4.43 14.59", "H 0.51 5.58 14.48", "H 0.52 2.97 16.11", "H 1.89 4.09 15.96", "H 0.49 5.94 16.95", "H -0.88 4.84 17.10", "H 0.46 3.39 18.69", "H 0.32 5.06 19.29", "H 1.84 4.50 18.54", "O 3.12 5.39 13.68", "C 3.49 6.29 14.77", "C 4.72 5.79 15.50", "C 4.58 4.45 16.24", "C 5.91 4.03 16.87", "H 2.61 6.34 15.44", "H 3.65 7.29 14.35", "H 5.56 5.71 14.79", "H 5.00 6.57 16.24", "H 3.81 4.54 17.02", "H 4.25 3.66 15.54", "H 6.69 3.94 16.10", "H 5.82 3.06 17.39", "H 6.25 4.77 17.62", "H 3.75 4.58 13.61", "H 8.70 7.54 13.43", "H 1.74 2.47 13.46"]}, "run_times": ["rev-vdW-DF2 relaxation of a molecule in VASP, with the learned potential PET-MAD-S choosing the steps, 2 runs (15 atoms): 256 to 331 s each on 32 vCPUs (AMD EPYC).", "single points of a molecule in VASP, in rev-vdW-DF2, optB88-vdW, BEEF-vdW (15 atoms): 272 s on 32 vCPUs (AMD EPYC).", "single points of a molecule in VASP, in r²SCAN+rVV10 (15 atoms): 201 s on 32 vCPUs (AMD EPYC).", "search over packings with the learned potential PET-MAD-S and D3, 12 runs (90 to 141 atoms): 488 to 1,844 s each on 32 vCPUs (AMD EPYC, Intel Xeon).", "rev-vdW-DF2 relaxation in VASP, with the learned potential PET-MAD-S choosing the steps, 16 runs (63 to 141 atoms): 377 to 1,773 s each on 32 vCPUs (AMD EPYC, Intel Xeon).", "single points in VASP, in rev-vdW-DF2, optB88-vdW, BEEF-vdW, 5 runs (63 to 141 atoms): 394 to 1,955 s each on 32 vCPUs (AMD EPYC, Intel Xeon).", "single points in VASP, in r²SCAN+rVV10, 6 runs (48 to 141 atoms): 651 to 1,883 s each on 32 vCPUs (AMD EPYC, Intel Xeon).", "single points in VASP, in rev-vdW-DF2, with spin, 3 runs (63 to 141 atoms): 419 to 1,283 s each on 32 vCPUs (AMD EPYC).", "search over packings with the learned potential PET-MAD-S and D3, 6 runs (57 to 63 atoms): 193 to 376 s each on 16 vCPUs (AMD EPYC, Intel Xeon).", "rev-vdW-DF2 relaxation in VASP, with the learned potential PET-MAD-S choosing the steps, 3 runs (48 atoms): 387 to 1,005 s each on 16 vCPUs (AMD EPYC).", "single points in VASP, in rev-vdW-DF2, optB88-vdW, BEEF-vdW (48 atoms): 1,382 s on 16 vCPUs (AMD EPYC)."]}